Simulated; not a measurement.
{"formula": "CuRuF7", "space_group": "Imma", "property": "surface energy and band edges", "of": {"face": "(0 3 1)", "terminations": ["F, with 2 Cu (out of Cu2Ru) at 0.27 Å, F at 0.54 Å, F at 0.73 Å, 2 F (out of 3 F) at 0.86 Å and Ru at 1.89 Å beneath it as cut", "2 F, with F (out of 3 F) at 0.74 Å, Ru (out of Cu2Ru) at 1.29 Å and F at 1.75 Å beneath it as cut"]}, "method": {"name": "r²SCAN on a slab", "program": "dft"}, "notes": ["The cut isn't flat, but goes round some atoms.", "The cut breaks 7.3 Cu–F (2.07 to 2.11 Å) bonds per nm², for the two new faces together.", "The slab's two sides differ, so its energy and stress are their means, and any pair of numbers is in the order of the terminations.", "The slab is bare and stoichiometric. A learned potential (PET-OMat) chose its cut.", "The remaining notes are on the crystal's structure and ground state.", "r²SCAN can choose the wrong magnetic order, or give one to a crystal that really has none."], "caution": "Some of these results are doubtful; see the notes after them.", "values": {"mean_surface_energy_J_per_m2": null, "ionisation_energy_eV": null, "electron_affinity_eV": null}, "structure": {"cell": {"a": 7.013, "b": 11.051, "c": 6.851}, "sites": [["Cu", "4c", 0.25, 0.25, 0.25], ["Ru", "4a", 0, 0, 0], ["F", "4e", 0, 0.25, 0.3334], ["F", "8h", 0, 0.0315, 0.7361], ["F", "16j", 0.1894, 0.1193, 0.0385]], "relaxed_in": "r²SCAN", "starting_structure": "a guess, made by putting other elements into another crystal's structure, and relaxing or resizing it with learned potentials", "slab": {"atoms": 108, "thickness_A": 19.5, "surface_cell": {"a": 7.01, "b": 12.2, "gamma": 107.1}}}, "ground_state": {"method": "r²SCAN", "program": "dft", "energy_above_hull_meV_per_atom": 0, "magnetic_order": "antiferromagnetic"}, "notes_on_the_results": {"notes": ["As cut, the slab has an electric field inside, from a polar cut or from charge that passes between its sides, and it wasn't relaxed. Another termination of this face needn't have one. Such a field tilts a slab's levels, and makes its energy depend on its thickness. So its figures are unreliable, and none is given as a value.", "The remaining notes are on the crystal's structure and ground state.", "In its magnetic order, a distortion strains the crystal by up to 0.7% and shifts atoms by up to 0.03 Å, which is averaged out in the structure that is given.", "Without a U, the gap in r²SCAN of a compound with moments on an open d shell can be several times too narrow.", "The ground state leaves out spin–orbit coupling, which is strong on Ru, and can change or remove the moments, and with them the order and any gap."], "on_the_method": {"known_error": "None applies, since it gives no value."}}, "run_times": {"this_property": ["The learned potential PET-OMat, first guess at the structure, which DFT may not use (18 atoms): 15 s on 4 vCPUs (Intel Xeon).", "The learned potential PET-OMat, screening and relaxations of candidate slabs, 7 runs: from 66 s (at most 96 atoms, 1 face) to 6.7 min (at most 96 atoms, 12 faces) on 16 vCPUs, summing to 17 min.", "r²SCAN single point, 32 runs (spin-polarised): from 9 s (18 atoms, 45 k-points) to 39 min (90 atoms, 64 k-points, cell with vacuum) on 16 vCPUs, summing to 3.9 h.", "r²SCAN single point (108 atoms, 40 k-points, spin-polarised, cell with vacuum): 16 min on 32 vCPUs (Intel Xeon).", "r²SCAN relaxation in a fixed cell, 2 runs (9 k-points, spin-polarised, cell with vacuum): 3.4 min (54 atoms, 11 steps) and 8.3 min (90 atoms, 8 steps) on 16 vCPUs (Intel Xeon).", "r²SCAN single point with band energies (90 atoms, 16 k-points, bands at 20 k-points, spin-polarised, cell with vacuum): 7.1 min on 16 vCPUs (Intel Xeon).", "r²SCAN single point with band energies (18 atoms, 3×3×3 k-mesh, bands at 1 k-point, spin-polarised): 35 s on 4 vCPUs (Intel Xeon).", "HSE06 single point with band energies (18 atoms, 3×3×3 k-mesh, bands at 4 k-points, spin-polarised): 67 s on 16 vCPUs (Intel Xeon).", "HSE06 single point (54 atoms, 9 k-points, spin-polarised, cell with vacuum): 6.4 min on 16 vCPUs (Intel Xeon).", "Together these used 82 vCPU-hours.", "These runs were for 9 cuts of its faces together."]}}